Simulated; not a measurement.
{"property": "nucleation of a metal on a surface: a small cluster, flat against heaped", "metal": "Mg", "atoms": 2, "substrate": "bare θ-TaN(0001), ending in Ta", "series": ["Mg clusters on bare θ-TaN(0001), ending in Ta, by the number of atoms", "Clusters of 2 atoms on bare θ-TaN(0001), ending in Ta, by the metal", "Clusters of 2 Mg atoms, by the substrate"], "slab": "The slab was cut from the bulk crystal, with 7 atomic layers, and Ta outermost on both sides. The lowest 3 are held at the bulk's places. Its cell has 84 atoms. θ-TaN has the structure of WC, and isn't the usual hexagonal phase, ε. Barrier films are mostly cubic or amorphous.", "method": "Plane-wave PAW DFT, with a dipole correction, a 3×3 k-mesh and 0.15 eV of Gaussian smearing, from which the energies are extrapolated to none. PBEsol (cutoff 510 eV) chose the structures. r²SCAN+rVV10 (510 eV) and RPBE (510 eV) relaxed those again wherever they give a value, with no wider search. All are on r²SCAN+rVV10's lattice. In the DFT code each final energy had a search for lower electronic states with collinear spins, which doesn't try every magnetic order. There is no spin–orbit, zero-point or thermal term, and no vibrations were calculated. The free atom is in each method's lowest state, which needn't be the real atom's.", "search": "The learned potentials PET-MAD-S v1.6.0 and PET-OMat-S v1.0.0 (with D3) and a third one relaxed 350 random, grown and altered starts, and any that split or came within 4.3 Å of its periodic image was dropped. PBEsol at 450 eV on a 2×2 k-mesh shifted off Γ began to relax 12 of their low structures, and went on with 6, of which 2 had the full settings. A potential also chose some of the relaxations' steps, but every structure here ends on DFT's own forces (at most 0.06 eV/Å, or 0.08 in the other relaxed methods).", "definitions": "A cluster is heaped if an atom sits on top of others, or stands over 1.2 Å above one and clearly further from the slab, so an upright one counts. Any other is called flat, and can be tilted, puckered or even three-dimensional. Either may be a saddle. One under which a bond of the slab has parted counts apart, as reacted. Reactions, alloying and defects weren't searched for. But for their difference, the energies are of the lower of flat and heaped, and a positive binding is a gain.", "known_errors": "This method missed our own marks against measurements. In r²SCAN+rVV10, dimers' binding on metals had a median error of 47% (0.09 eV; always guessing the measured median gives 34%), too strong in 6 of 14, with the right sign in 10 of 11 changes over 0.1 eV. Lone atoms' binding, nearly all on metals, had a median error of 26% (0.53 eV; always guessing the measured median gives 15%), too strong in 21 of 26, with the right sign in 48 of 62 changes over 0.1 eV. Whether the flat cluster of six is the lower gave the observed wetting in 50 of 59 pairs, and wrongly said 'wets' in 9 and 'does not wet' in 0, while guessing that metals alone are wetted gets 50. No nitride, silica or passivated face was among these. A search of twice the effort from another seed, on 25 random pairs of this sort, ended over 0.1 eV lower for 8 of 129 structures and as much higher for 1 (by at most 1.2 eV, or 11% of that one's binding against free atoms). It found 6 forms that the first hadn't, and missed 3. With a denser mesh (and a metal one layer thicker) or a wider sheet, the binding per atom of 12 clusters of four against free atoms moved by at most 0.09 eV (2%). Heaped less flat moved by at most 0.11 eV (10% of its mean size), but for one case whose new search missed the lowest heap, by 2.0 eV.", "doubts": ["Some of these results are doubtful; see the notes after them."], "energies_eV": {"binding per atom, against lone adatoms": {"PBEsol": -0.07, "r²SCAN+rVV10": -0.12, "RPBE": -0.06}, "binding of the last atom, against a lone adatom": {"PBEsol": -0.14, "r²SCAN+rVV10": -0.23, "RPBE": -0.13}, "energy per atom over the bulk metal": {"PBEsol": -0.63, "r²SCAN+rVV10": -0.71, "RPBE": -0.54}, "binding per atom, against free atoms": {"PBEsol": 2.34, "r²SCAN+rVV10": 2.52, "RPBE": 1.87}}, "agreement_on_the_sign": {"binding per atom, against lone adatoms": "all 3 methods agree"}, "forms_not_found": {"heaped": "Of the heaped structures that PBEsol followed, 4 became flat."}, "structures_in_PBEsol": {"surface_cell_ang": [[10.15, 0.0], [-5.07, 8.79]], "flat": {"shape": "a line", "raised_atoms": 0, "distances_between_neighbours_ang": [3.3], "each_atom's_nearest_in_the_slab_ang": ["Ta 2.86, Ta 2.91, Ta 2.92", "Ta 2.82, Ta 2.92, Ta 2.92"], "heights_over_the_clean_slab's_highest_atom_but_H_ang": [2.35, 2.32], "largest_move_of_a_slab_atom_but_H_ang": 0.04, "bader_charge_e": 1.88, "atoms'_Hirshfeld_moments_muB": [0.0, 0.0], "moment_of_the_cell_muB": 0.0, "work_function_eV": 3.53, "binding_within_the_cluster_lifted_off_and_frozen_eV": 0.17, "binding_of_that_frozen_cluster_to_the_slab_eV": 4.51, "distance_to_its_periodic_image_ang": 6.9, "atoms_from_its_middle_ang": ["Mg 0.83 -1.43 0.01", "Mg -0.83 1.43 -0.01"], "nearest_slab_atoms_ang": ["Ta -0.01 0.01 -2.31", "Ta 2.54 -1.46 -2.34", "Ta -2.58 1.50 -2.35", "Ta -0.01 -2.93 -2.34", "Ta -0.01 2.98 -2.35"]}}, "lone_adatom": {"binding_against_the_free_atom_eV": {"PBEsol": 2.41, "r²SCAN+rVV10": 2.64, "RPBE": 1.93}, "in_PBEsol": {"each_atom's_nearest_in_the_slab_ang": ["Ta 2.86, Ta 2.88, Ta 2.88"], "heights_over_the_clean_slab's_highest_atom_but_H_ang": [2.29], "largest_move_of_a_slab_atom_but_H_ang": 0.03, "bader_charge_e": 1.02, "atoms'_Hirshfeld_moments_muB": [0.0], "moment_of_the_cell_muB": 0.0, "work_function_eV": 4.03}}, "free_atom's_unpaired_electrons": {"PBEsol": 0.0, "r²SCAN+rVV10": 0.0, "RPBE": 0.0}, "bulk_metal_cohesive_energy_eV": {"PBEsol": 1.72, "r²SCAN+rVV10": 1.82, "RPBE": 1.33}, "clean_slab_in_PBEsol": {"work_function_eV": 5.13}, "notes_on_the_results": {"doubts": ["The program questioned the state or energy of the clean slab in r²SCAN+rVV10 (lower_energy_magnetic_state, unconfirmed_state).", "The clean slab is magnetic in r²SCAN+rVV10, which may be an artefact, and the energies there include whatever of that magnetism the metal quenches."]}, "run_times": ["relaxations with a learned potential, and not DFT, 5 runs (85 to 86 atoms): 1 to 10 s each on one shared H100.", "search for a cluster's structures on the learned potential PET-MAD-S v1.6.0, 2 runs (85 to 86 atoms): 240 to 544 s each on 8 vCPUs (AMD EPYC).", "search for a cluster's structures on the learned potential PET-OMat-S v1.0.0, 2 runs (85 to 86 atoms): 117 to 367 s each on 8 vCPUs (AMD EPYC).", "PBEsol points of a first look at a cluster, in the DFT code, 6 runs (85 to 86 atoms): 82 to 251 s each on 8 vCPUs (AMD EPYC, AMD EPYC 9755, Intel Xeon).", "PBEsol points of a first look at a cluster (first steps chosen on PET-MAD-S v1.6.0, corrected to them), in the DFT code, 4 runs (85 to 86 atoms): 79 to 399 s each on 8 vCPUs (AMD EPYC, AMD EPYC 9755, Intel Xeon).", "PBEsol points of a first look at a cluster (first steps chosen on PET-OMat-S v1.0.0, corrected to them), in the DFT code, 10 runs (85 to 86 atoms): 85 to 206 s each on 8 vCPUs (AMD EPYC, AMD EPYC 9755, Intel Xeon).", "PBEsol points that relax a cluster (first steps chosen on PET-MAD-S v1.6.0, corrected to them), in the DFT code, 2 runs (86 atoms): 163 to 239 s each on 8 vCPUs (AMD EPYC).", "PBEsol points that relax a cluster (first steps chosen on PET-OMat-S v1.0.0, corrected to them), in the DFT code, 6 runs (85 to 86 atoms): 188 to 615 s each on 8 vCPUs (AMD EPYC, AMD EPYC 9755, Intel Xeon).", "PBEsol points that relax a cluster, with the search for lower states (first steps chosen on PET-OMat-S v1.0.0, corrected to them), in the DFT code, 2 runs (85 to 86 atoms): 875 to 1,241 s each on 16 vCPUs (AMD EPYC, Intel Xeon).", "PBEsol points that relax a cluster, with the search for lower states (first steps chosen on PET-MAD-S v1.6.0, corrected to them), in the DFT code (86 atoms): 656 s on 16 vCPUs (AMD EPYC).", "r²SCAN+rVV10 points that relax a cluster, with the search for lower states (first steps chosen on PET-OMat-S v1.0.0, corrected to them), in the DFT code, 2 runs (85 to 86 atoms): 3,294 to 3,845 s each on 16 vCPUs (AMD EPYC).", "RPBE points that relax a cluster, with the search for lower states (first steps chosen on PET-OMat-S v1.0.0, corrected to them), in the DFT code, 2 runs (85 to 86 atoms): 750 to 1,018 s each on 16 vCPUs (AMD EPYC).", "PBEsol single points of a cluster lifted off its slab, with the search for lower states, in the DFT code (2 atoms): 37 s on 8 vCPUs (Intel Xeon).", "r²SCAN+rVV10 relaxation of a clean slab (84 atoms): 3,767 s on 16 vCPUs (AMD EPYC).", "PBEsol relaxation of a clean slab, 2 runs (84 atoms): 87 to 429 s each on 16 vCPUs (AMD EPYC).", "test of whether clusters break a slab's bonds, on the learned potential PET-MAD-S v1.6.0 (88 atoms): 88 s on 4 vCPUs (Intel Xeon).", "test of whether clusters break a slab's bonds, on the learned potential PET-OMat-S v1.0.0 (88 atoms): 56 s on 4 vCPUs (Intel Xeon).", "drawing of a cluster's random starts, 8 runs (85 to 88 atoms): 3 to 5 s each on 4 vCPUs (AMD EPYC, Intel Xeon).", "RPBE relaxation of a clean slab, 2 runs (84 atoms): 118 to 482 s each on 16 vCPUs (AMD EPYC).", "PBEsol single point of a clean slab, with the search for lower states, in the DFT code (84 atoms): 392 s on 16 vCPUs (AMD EPYC).", "PBEsol states of a free atom in the DFT code (1 atoms): 8 s on 8 vCPUs (AMD EPYC).", "PBEsol relaxation of a bulk metal in the DFT code (2 atoms): 9 s on 8 vCPUs (AMD EPYC).", "r²SCAN+rVV10 single point of a clean slab, with the search for lower states, in the DFT code (84 atoms): 2,877 s on 16 vCPUs (AMD EPYC).", "r²SCAN+rVV10 states of a free atom in the DFT code (1 atoms): 47 s on 8 vCPUs (AMD EPYC).", "r²SCAN+rVV10 relaxation of a bulk metal in the DFT code (2 atoms): 13 s on 8 vCPUs (AMD EPYC).", "RPBE single point of a clean slab, with the search for lower states, in the DFT code (84 atoms): 492 s on 16 vCPUs (AMD EPYC).", "RPBE states of a free atom in the DFT code (1 atoms): 10 s on 8 vCPUs (AMD EPYC).", "RPBE relaxation of a bulk metal in the DFT code (2 atoms): 11 s on 8 vCPUs (AMD EPYC)."]}